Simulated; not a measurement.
{"formula": "CaMn8S16", "space_group": "P-3m1", "property": "Bader charges", "method": {"name": "r²SCAN+rVV10, with Bader's analysis of the density", "program": "our DFT code", "known_error": "In our tests on over 100 crystals, our DFT code's and VASP's mean charges of an element differed by 0.01 e in the median, and by about 0.3 e at most, in perchlorates, where our DFT code's match a calculation with all the electrons."}, "notes": ["Sites are numbered by element in the order of the structure's list, and are given only where an element's atoms differ by 0.05 e or more.", "A Bader charge is not an oxidation state: in a salt it's usually smaller, and in an alloy it also counts how the atoms share the space.", "Our own script averages the atoms' charges, and gives any maximum of the density on a bond between two like atoms of a non-metal or metalloid to those atoms.", "Electrons between the atoms, as in an electride, count as an atom's unless the density has a maximum there.", "The remaining notes are on the crystal's structure and ground state.", "Without a U, r²SCAN+rVV10 can turn an insulating sulfide or selenide with moments into a metal, as r²SCAN did GaV₄S₈ in our tests, though most such metals had no gap in HSE06 either.", "r²SCAN+rVV10 can give a metal moments that are too large, or that the real one lacks, and can choose the wrong order."], "caution": "The crystal's structure or ground state is in some doubt; see the notes after the results.", "structure": {"cell": {"a": 6.796, "c": 12.05}, "sites": [["Ca", "1a", 0, 0, 0], ["Mn", "2c", 0, 0, 0.2785], ["Mn", "6i", 0.4977, 0.5023, 0.2754], ["S", "2d", "1/3", "2/3", 0.1643], ["S", "2d", "1/3", "2/3", 0.6183], ["S", "6i", 0.1669, 0.8331, 0.3846], ["S", "6i", 0.167, 0.833, 0.8353]], "relaxed_in": "r²SCAN+rVV10", "starting_structure": "a guess, made by putting other elements into another crystal's structure, and relaxing or resizing it with learned potentials"}, "values": {"mean_charges_e": {"Ca": 1.53, "Mn": 1.35, "S": -0.77}, "charges_of_unlike_sites_e": {"S1": -0.75, "S2": -0.7, "S3": -0.67, "S4": -0.89}, "mean_basin_volumes_Å3": {"Ca": 14.0, "Mn": 9.1, "S": 24.6}}, "ground_state": {"method": "r²SCAN+rVV10", "program": "our DFT code", "energy_above_hull_meV_per_atom": 34, "magnetic_order": "ferromagnetic", "kind_of_order_is_decided_in_this_method": false}, "notes_on_the_results": {"notes": ["The remaining notes are on the crystal's structure and ground state.", "The magnetic order is undecided, since the lowest states are too close to rank with confidence."]}, "run_times": {"this_property": ["Our DFT code, r²SCAN+rVV10 single point with Bader charges (25 atoms, 256 k-points, spin-polarised): 71 s on 16 vCPUs (AMD EPYC)."]}}